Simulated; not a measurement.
{"property": "how strain changes a point defect's energies", "host": "germanium", "formula": "Ge", "defect": "In on a site of Ge paired with Sb on a site of Ge", "symbol": "In_Ge–Sb_Ge", "method": "Plane-wave PAW DFT, in a supercell of 256 sites with one k-point away from Γ, Gaussian smearing of 0.01 eV and no symmetry, at 0 K and without vibrations, dispersion or spin–orbit coupling. Each charge starts from its own lowest site, structure and spin, which a search of many sites, rebonded shapes and random moves had found in r²SCAN and HSE06, without strain and with an older build. HSE06 relaxed the atoms to 0.005 eV/Å without strain, and to 0.01 at each strain of the series. DD-r²SCAN and r²SCAN each moved the atoms again, without strain. Each method has its own lattice and elastic constants, and its cutoff's middle is 390 eV in HSE06, 450 eV in DD-r²SCAN and 450 eV in r²SCAN. DD-r²SCAN is a dielectric-dependent global hybrid on r²SCAN, whose 5.8% of exact exchange is the inverse of r²SCAN's optical permittivity. Each relaxed cell was searched for lower electronic states. A strained one starts from the unstrained structure and magnetic order, so another form may come lower under strain. Dipoles come from the stress less the perfect supercell's, averaged over the defect's own symmetry.", "known_error": "Against measurements, and as a share of their mean size, HSE06 missed the volumes of 12 dopants in Si, Ge, GaAs and diamond by 20% on average, the pressure shifts of 16 levels in Si, Ge, GaAs and InP by 19%, and the traceless dipoles of 6 defects in Si and diamond by 26%, with every clear sign right. Most of those levels' shifts are largely the band's own. No other host was checked, and so no oxide or nitride.", "definitions": "Strain and stress are positive in tension. The conventional cell's a lies along x and its b in the plane of x and y, and tensors are listed as xx, yy, zz, yz, xz and xy. The elastic dipole is minus the formation energy's slope in the strain, with the atoms' chemical potentials fixed. The relaxation volume is that energy's slope in the pressure, where 1 Å³ is 6.24 meV/GPa. It's the crystal's change of volume at a fixed number of sites. An atom's listed neighbours are only its nearest, and may leave out bonds that are over about a tenth longer. Germanium's gap and conduction edge are taken at L, as in the real crystal, though a method can put Γ lower. Under biaxial strain the crystal is a film on the named plane with a free face, and under uniaxial stress a bar along the named direction with free sides, both by linear elasticity. Slopes are for the printed orientation under each equivalent plane or direction. The series takes at each sign the one that lowers the energy most, as if the defect could turn.", "notes": ["In this host relaxation volumes, and the slopes that follow from them, depend on the supercell's size. In r²SCAN a larger supercell changed 9 of 13 tested states' relaxation volumes in this host by 12 to 36%."], "host_crystal": {"space_group": "Fd-3m", "a_b_c_Å": {"HSE06": [5.686, 5.686, 5.686], "DD-r²SCAN": [5.667, 5.667, 5.667], "r²SCAN": [5.676, 5.676, 5.676]}, "volume_per_atom_Å3": {"HSE06": 22.98, "DD-r²SCAN": 22.75, "r²SCAN": 22.86}, "bulk_modulus_GPa": {"HSE06": 72, "DD-r²SCAN": 74, "r²SCAN": 72}, "elastic_constants_in_HSE06_GPa": {"C11": 128, "C12": 44, "C44": 68}, "band_gap_eV": {"HSE06": 0.74, "DD-r²SCAN": 0.67, "r²SCAN": 0.43}, "gap_under_pressure_meV_per_GPa": {"HSE06": 50.6, "DD-r²SCAN": 48.3, "r²SCAN": 46.5}}, "states": [{"charge": 0, "net_spin_μB": 0, "structure_in_HSE06": {"point_group_within_0.04_Å": "3m", "in_words": "One Sb has 3 Ge at 2.61 Å and 1 In at 2.76 Å, and lies on a site of Ge, which in the perfect crystal has 4 neighbours at a mean 2.46 Å. One In has 3 Ge at 2.55 Å and 1 Sb at 2.76 Å, and lies 0.21 Å from a site of Ge, which in the perfect crystal has 4 neighbours at a mean 2.46 Å.", "nearest_atoms_Å": ["Sb -0.80 0.80 -0.80", "In 0.80 -0.80 0.80", "Ge -0.83 -2.19 2.19", "Ge 2.19 0.83 2.19", "Ge 2.19 -2.19 -0.83", "Ge -2.28 -0.76 -2.28", "Ge 0.76 2.28 -2.28", "Ge -2.28 2.28 0.76"]}, "Bader_charges_and_volumes_in_HSE06": "Sb -0.17 e and 32.0 Å³; In +0.43 e and 24.2 Å³", "elastic_dipole_eV": {"HSE06": [10.0, 10.0, 10.0, 0.4, -0.4, 0.4], "DD-r²SCAN": [10.3, 10.3, 10.3, 0.4, -0.4, 0.4], "r²SCAN": [10.2, 10.2, 10.2, 0.4, -0.4, 0.4]}, "relaxation_volume_Å3": {"HSE06": 22.1, "DD-r²SCAN": 22.4, "r²SCAN": 22.7}, "slopes_of_the_formation_energy": {"meV_per_%_of_biaxial_strain": {"(0 0 1), (0 1 0), (1 0 0)": {"HSE06": -130, "DD-r²SCAN": -135, "r²SCAN": -132}}, "meV_per_%_of_strain_under_uniaxial_stress": {"[1 1 0], [1 0 -1], [0 1 1]": {"HSE06": -67, "DD-r²SCAN": -70, "r²SCAN": -68}, "[1 -1 0], [1 0 1], [0 1 -1]": {"HSE06": -60, "DD-r²SCAN": -62, "r²SCAN": -61}}}}], "agreement_of_the_methods": "Each of the defect's volumes and slopes has 3 methods. Of the 4 that aren't close to zero, they agree on every sign, and their range is a median 4% of the largest size.", "series_in_HSE06": {"hydrostatic_pressure": {"volume_change_%": [-1.5, 0.0, 1.5], "pressure_GPa": [1.13, 0.0, -1.04], "band_gap_eV": [0.796, 0.74, 0.686], "charge_0": {"change_in_formation_energy_meV": [152, 0, -147], "mean_distance_from_Sb_to_its_3_nearest_Ge_Å": [2.599, 2.61, 2.622], "mean_distance_from_In_to_its_3_nearest_Ge_Å": [2.542, 2.553, 2.564]}}, "biaxial_strain_on_(0 0 1)_unless_another_is_named": {"strain_%": [-2.0, -1.0, 0.0, 1.0, 2.0], "stress_GPa": [-3.05, -1.47, 0.0, 1.36, 2.62], "volume_change_per_unit_strain": 1.3, "band_gap_eV": [0.715, 0.735, 0.74, 0.598, 0.45], "charge_0": {"change_in_formation_energy_meV": [262, 130, 0, -129, -257], "mean_distance_from_Sb_to_its_3_nearest_Ge_Å": [2.591, 2.601, 2.61, 2.62, 2.631], "mean_distance_from_In_to_its_3_nearest_Ge_Å": [2.534, 2.544, 2.553, 2.563, 2.573]}}, "uniaxial_stress_along_[1 1 0]_unless_another_is_named": {"strain_%": [-1.0, 0.0, 1.0], "stress_GPa": [-1.42, 0.0, 1.35], "volume_change_per_unit_strain": 0.64, "band_gap_eV": [0.639, 0.74, 0.616], "charge_0": {"direction": ["[1 -1 0]", null, "[1 1 0]"], "change_in_formation_energy_meV": [60, 0, -67], "mean_distance_from_Sb_to_its_3_nearest_Ge_Å": [2.607, 2.61, 2.617], "mean_distance_from_In_to_its_3_nearest_Ge_Å": [2.55, 2.553, 2.559]}}}, "run_times": ["HSE06 relaxation and search for lower states of the perfect supercell, in the DFT code (256 atoms): 84 s on one H200.", "HSE06 relaxation and search for lower states, in the DFT code (256 atoms): 115 s on one H100.", "HSE06 relaxations and searches for lower states under strain of the perfect supercell, in the DFT code, 4 runs (256 atoms): 146 to 266 s each on one H200.", "HSE06 relaxations and searches for lower states under strain, in the DFT code (256 atoms): 721 s on one H100.", "DD-r²SCAN relaxation and search for lower states of the perfect supercell, in the DFT code (256 atoms): 108 s on one H200.", "DD-r²SCAN relaxation and search for lower states, in the DFT code (256 atoms): 104 s on one H100.", "r²SCAN relaxation and search for lower states of the perfect supercell, in the DFT code (256 atoms): 252 s on 32 vCPUs (AMD EPYC).", "r²SCAN relaxation and search for lower states, in the DFT code (256 atoms): 491 s on 32 vCPUs (Intel Xeon 6975P-C)."]}